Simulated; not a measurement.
{"formula": "Ti4Mn3Cu", "space_group": "P4/mmm", "property": "magnetic ordering temperature, exchange couplings and magnons", "method": {"name": "r²SCAN linear response, with a classical Monte Carlo", "program": "The DFT code and UppASD 6.0.2"}, "notes": ["The spins are turned slightly, with all the electrons free to relax, and the energy is mapped on E = −Σ J e·e over pairs of unit vectors, so a positive J favours parallel spins.", "The Curie–Weiss temperature is much rougher than an ordering temperature, and can have the wrong sign where couplings compete.", "A coupling's neighbours are the number of such pairs that an atom of its first site has, on average.", "An element's sites are numbered as they come in the structure.", "The remaining notes are on the crystal's structure and ground state.", "r²SCAN can give a metal moments that are too large, or that the real one lacks, and can choose the wrong order."], "caution": "Some of these results are doubtful; see the notes after them.", "values": {"curie_temperature_K": 630, "mean_field_temperature_K": 902, "curie_weiss_temperature_K": 892, "model_keeps_the_order": true, "magnon_bandwidth_meV": 433, "mean_spins_with_what_they_induce_μB": {"Mn1": 1.94, "Mn2": 0.65}, "chief_couplings": [{"pair": "Mn1–Mn1", "distance_Å": 3.01, "neighbours": 4, "J_meV": 36.5}, {"pair": "Mn1–Mn1", "distance_Å": 6.02, "neighbours": 4, "J_meV": 15.2}, {"pair": "Mn1–Mn1", "distance_Å": 9.03, "neighbours": 4, "J_meV": -4.1}, {"pair": "Mn1–Mn1", "distance_Å": 13.92, "neighbours": 16, "J_meV": 0.35}, {"pair": "Mn2–Mn2", "distance_Å": 3.01, "neighbours": 4, "J_meV": 8.3}, {"pair": "Mn1–Mn2", "distance_Å": 3.09, "neighbours": 2, "J_meV": 13.1}, {"pair": "Mn1–Mn2", "distance_Å": 4.31, "neighbours": 8, "J_meV": 3.9}, {"pair": "Mn1–Mn2", "distance_Å": 5.26, "neighbours": 8, "J_meV": 2.5}]}, "structure": {"cell": {"a": 3.009, "c": 12.181}, "sites": [["Ti", "2g", 0, 0, 0.134], ["Ti", "2g", 0, 0, 0.3671], ["Mn", "1c", 0.5, 0.5, 0], ["Mn", "2h", 0.5, 0.5, 0.2538], ["Cu", "1d", 0.5, 0.5, 0.5]], "relaxed_in": "r²SCAN", "starting_structure": "a guess, made by putting other elements into another crystal's structure, and relaxing or resizing it with learned potentials"}, "ground_state": {"method": "r²SCAN", "program": "dft", "energy_above_hull_meV_per_atom": 9, "magnetic_order": "ferrimagnetic", "kind_of_order_is_decided_in_this_method": false}, "notes_on_the_results": {"notes": ["In this calculation it is a metal. The moments on Ti1 (0.77 μB) and Ti2 (0.26 μB) count as induced, and not as spins. Induced moments are by Hirshfeld's partitioning. The spins of Mn2 are given the atoms' own moments, by Hirshfeld's partitioning, since the DFT code's figure for the moment that turns with each is much smaller, or of the other sign. The magnons depend on that choice, and are rough.", "All of one atom's couplings add up to: Mn1 +302, Mn2 +92.6 meV. The model fades them out between 12 and 24 Å, and each sum is of the faded ones, though the chief couplings are given whole.", "In the model this order is stable against every small turn, so no spiral, canting or other order lies lower. But the DFT code, with all the couplings that its k-mesh gives and none faded out, warned that the order is unstable. So it is doubtful that the order holds, though the model keeps it.", "Near its ordering temperature its more weakly coupled spins have lost most of their order, which loosens the ties among the rest. So that temperature is from a second Monte Carlo, on a larger sample that is shaped for the stiffness left there. It is only an estimate, and may be the temperature at which the order spreads across one of that sample's layers. Pairs with the small moments of Mn2 carry 55% of the couplings. Such moments change their size as they turn, which the model leaves out, so the temperatures are rough.", "The magnons are from linear spin-wave theory without anisotropy, and the stiffness D of ħω = Dq² is 697 meV Å², the geometric mean of three principal values that run from 110 to 1700. That is an exchange stiffness A of 4.8 pJ/m. The stiffness is for the crystal's own net moment, which is 0.58 times the sum of the model's spins. But the long waves depend too much on distant couplings for that to be given as a value. The higher magnons would be broadened by the electrons' spin flips.", "The response is on a k-mesh of 784 points, with a smearing of 0.1 eV.", "A metal's distant couplings converge slowly. In our test on 142 metals of up to 16 atoms, by the force theorem, a k-mesh 1.5 times as fine, with the couplings faded out by 36 Å, changed the mean-field temperature by a median 1%. It changed those stiffnesses and magnon speeds that we would give as values by a median 3%, and one in ten by over 14%, and it reversed the order's stability against small turns in 9 of the metals.", "The remaining notes are on the crystal's structure and ground state.", "The magnetic order is undecided, since the lowest states are too close to rank with confidence."]}, "run_times": {"this_property": ["r²SCAN single point (8 atoms, 243 k-points, spin-polarised, light settings): 8 s on 4 vCPUs (AMD EPYC).", "r²SCAN single point with exchange couplings (8 atoms, 784 k-points, spin-polarised): 15 min on 8 vCPUs (Intel Xeon).", "UppASD, classical Heisenberg Monte Carlo temperature scan with the model's ground state and spin waves (3 spins and 2,343 couplings per cell, supercells of some thousands of spins): 7.9 min on 4 vCPUs (AMD EPYC).", "UppASD, classical Heisenberg Monte Carlo temperature scan on a larger sample (a supercell of some tens of thousands of spins): 8.8 min on 16 vCPUs (AMD EPYC).", "Together these used 4.8 vCPU-hours."]}}